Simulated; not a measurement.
{"material": "amorphous Si₅₈La₃₄Ti₈ oxide", "family": "silicate, aluminate and oxynitride glasses", "design": {"Al": 0, "Mg": 0, "Sr": 0, "La": 34, "Y": 0, "Sc": 0, "Ta": 0, "Ti": 8, "nitrogen": 0}, "nominal_atomic_percent": {"Si": 20.5, "La": 12.01, "Ti": 2.83, "O": 64.66}, "method": "One small cell of this glass, which a learned potential quenched from the melt. r²SCAN in the DFT code relaxed the atoms without spin, in a cell whose volume the potential had set, and HSE06 was run on the result. A gap lies between a cell's highest filled and lowest empty levels at Γ, so tail and defect states count. The formation energy is from the elements' crystals and O₂ and N₂ molecules, with no correction. The quench is many orders of magnitude faster than any real melt's, and the glass has no hydrogen or pores, so a deposited film may be denser or lighter. This composition may crystallise or unmix when it is really melted.", "check_against_measurements": "None of these values has been checked against measurements.", "atoms_in_the_cell": {"La": 10, "O": 53, "Si": 17, "Ti": 2}, "shows_crystalline_order": false, "formation_energy_ev_per_atom": -3.227, "r2scan_gap_ev": 3.177, "hse06_gap_ev": 4.508, "relaxation": {"converged": true, "steps": 9, "energy_change_ev": -0.174, "largest_force_left_ev_per_angstrom": 0.052}, "structure_from_the_learned_potential": {"cubic_cell_side_angstrom": 10.681, "positions_angstrom": {"La": [[9.917, 6.659, 0.765], [8.745, 0.151, 2.177], [5.999, 6.289, 5.929], [0.13, 2.908, 0.515], [5.072, 10.433, 7.502], [1.804, 9.965, 1.585], [9.146, 10.294, 9.222], [9.49, 2.144, 5.878], [2.476, 2.434, 4.776], [1.142, 4.928, 7.748]], "O": [[2.995, 3.806, 6.732], [5.637, 3.984, 6.353], [9.219, 2.175, 3.48], [8.715, 4.482, 4.539], [3.723, 4.65, 1.174], [3.872, 9.284, 3.329], [8.691, 9.239, 4.356], [1.887, 3.561, 9.467], [1.951, 0.143, 3.862], [6.575, 10.058, 5.862], [5.085, 6.976, 3.997], [2.738, 1.184, 8.605], [8.03, 7.952, 6.515], [1.313, 5.723, 1.031], [8.992, 10.507, 6.753], [1.031, 1.496, 6.512], [6.66, 0.891, 2.663], [1.069, 8.638, 10.298], [0.053, 1.416, 8.975], [7.931, 9.28, 0.454], [9.378, 7.902, 8.84], [1.554, 7.53, 7.674], [7.85, 5.797, 8.063], [4.494, 5.671, 7.881], [0.21, 0.68, 1.152], [4.554, 2.599, 2.632], [7.447, 3.492, 9.3], [3.391, 7.242, 1.852], [0.251, 8.579, 5.354], [5.792, 8.42, 1.837], [1.978, 2.994, 2.441], [7.024, 3.525, 2.715], [9.895, 6.779, 3.695], [1.072, 9.95, 8.019], [4.487, 3.104, 8.763], [3.286, 2.097, 0.353], [7.722, 6.746, 1.024], [6.821, 0.849, 8.975], [9.799, 4.897, 9.683], [9.418, 3.692, 7.482], [1.493, 6.282, 5.437], [5.237, 8.043, 7.367], [5.936, 7.794, 9.993], [10.561, 8.968, 2.579], [6.054, 2.342, 0.511], [9.938, 6.221, 6.68], [3.395, 8.949, 8.941], [0.507, 3.874, 5.282], [2.77, 8.759, 5.64], [9.488, 4.318, 1.918], [3.192, 6.484, 9.994], [8.554, 1.576, 0.1], [3.881, 0.431, 5.536]], "Si": [[3.131, 2.54, 9.466], [2.875, 6.026, 0.837], [7.168, 2.047, 10.036], [3.132, 10.003, 4.621], [8.056, 9.512, 5.886], [8.602, 4.421, 8.67], [3.359, 3.142, 1.649], [8.856, 7.037, 7.613], [1.528, 7.786, 6.008], [8.608, 3.664, 3.099], [4.6, 7.893, 2.788], [6.112, 2.287, 2.151], [10.062, 8.364, 3.991], [6.858, 8.039, 0.654], [1.779, 8.717, 8.85], [1.208, 0.899, 7.994], [4.456, 4.09, 7.423]], "Ti": [[4.545, 7.338, 8.909], [10.338, 5.444, 4.993]]}}, "structure_relaxed_by_dft": {"cubic_cell_side_angstrom": 10.681, "positions_angstrom": {"La": [[9.858, 6.675, 0.772], [8.642, 0.095, 2.209], [5.967, 6.339, 5.927], [0.082, 2.908, 0.507], [5.075, 10.433, 7.491], [1.761, 9.975, 1.578], [9.223, 10.267, 9.312], [9.477, 2.127, 5.926], [2.489, 2.427, 4.742], [1.257, 4.984, 7.748]], "O": [[3.033, 3.767, 6.705], [5.684, 4.036, 6.369], [9.169, 2.146, 3.542], [8.73, 4.496, 4.565], [3.671, 4.653, 1.116], [3.877, 9.272, 3.298], [8.74, 9.284, 4.415], [1.891, 3.577, 9.462], [1.976, 0.142, 3.859], [6.598, 10.053, 5.85], [4.981, 6.922, 4.01], [2.757, 1.234, 8.553], [8.02, 7.928, 6.525], [1.274, 5.758, 1.049], [8.987, 10.479, 6.85], [1.042, 1.494, 6.47], [6.605, 0.914, 2.609], [1.011, 8.679, 10.247], [0.051, 1.432, 8.939], [7.966, 9.135, 0.482], [9.383, 7.868, 8.843], [1.588, 7.572, 7.654], [7.86, 5.779, 8.05], [4.413, 5.702, 7.82], [0.127, 0.624, 1.102], [4.537, 2.645, 2.616], [7.499, 3.441, 9.256], [3.411, 7.248, 1.786], [0.324, 8.627, 5.351], [5.857, 8.351, 1.915], [1.969, 2.938, 2.379], [7.024, 3.536, 2.754], [9.866, 6.808, 3.773], [1.13, 9.988, 7.988], [4.505, 3.148, 8.75], [3.315, 2.092, 0.308], [7.643, 6.585, 0.974], [6.785, 0.839, 8.999], [9.798, 4.886, 9.706], [9.465, 3.711, 7.481], [1.532, 6.304, 5.435], [5.26, 8.076, 7.415], [5.846, 7.749, 10.064], [10.556, 8.95, 2.595], [6.064, 2.424, 0.502], [9.964, 6.233, 6.695], [3.398, 8.978, 8.982], [0.537, 3.908, 5.28], [2.848, 8.766, 5.634], [9.502, 4.29, 1.967], [3.107, 6.477, 9.943], [8.519, 1.547, 0.137], [3.915, 0.452, 5.495]], "Si": [[3.147, 2.573, 9.435], [2.828, 6.036, 0.801], [7.159, 2.04, 10.038], [3.173, 10.009, 4.596], [8.073, 9.501, 5.944], [8.629, 4.42, 8.667], [3.356, 3.145, 1.6], [8.854, 7.022, 7.62], [1.586, 7.811, 5.988], [8.603, 3.648, 3.138], [4.582, 7.857, 2.786], [6.1, 2.339, 2.139], [10.094, 8.386, 4.03], [6.848, 7.932, 0.683], [1.786, 8.753, 8.84], [1.229, 0.933, 7.967], [4.475, 4.111, 7.401]], "Ti": [[4.514, 7.342, 8.929], [10.315, 5.45, 5.025]]}}, "run_times": ["a learned potential's quench at 7 K/ps in LAMMPS, 4 melts to a run, 4 runs (399 to 402 atoms): 3,809 to 3,878 s each on 4 vCPUs (AMD EPYC).", "a learned potential's quench of 6 small cells in LAMMPS (82 atoms): 194 s on 4 vCPUs (AMD EPYC).", "r²SCAN relaxation, 6 runs (79 to 82 atoms): 59 to 116 s each on 16 vCPUs (Intel Xeon).", "r²SCAN single point, 6 runs (79 to 82 atoms): 11 to 29 s each on 16 vCPUs (Intel Xeon).", "HSE06 single point, 6 runs (79 to 82 atoms): 15 to 49 s each on 16 vCPUs (Intel Xeon)."]}